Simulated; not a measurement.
{"series": "Wet etching by HF₂⁻, with 3 further water molecules: M–H with three M′H₃ groups", "what_changes": "the elements M and M′", "about": "These values are gathered from the members' own records, and the series may have further members that aren't given here. A pair of members is compared in the methods that have both. The methods disagree on it if two put it in opposite orders, each by more than any stated margin, and it's otherwise too close to tell if one is within that margin. Signs are counted likewise. A percentage is null where the mean size is within the margin. Agreement between methods doesn't show that they're right.", "quantities": [{"quantity": "the free-energy barrier at 25 °C, in kJ/mol, as the largest rise from the separate reactants, their complex or an intermediate", "methods_and_checks": ["Each cluster is a free molecule, whose name gives the bond that breaks after a dash, or as atoms 1 and 2 of its SMILES, and one step's rate isn't a film's etch rate. The functionals' values are def2-TZVPD single points by PySCF 2.15.1, in SMD water unless another continuum is named, on B3LYP-D4's structures, which a learned potential proposed, and with B3LYP-D4's vibrations. Any CCSD(T) is Psi4 1.11's DLPNO, with MP2's correction to the basis limit and ωB97M-V's solvation. The separate reactants are the cluster alone, and the etchant with its waters, each at 1 mol/L but for water, which is pure. Every method's barrier is along the path whose top is the lowest found by ωB97M-V, though it may start from a minimum beside that path, and every method's highest free energy is on that same path, which needn't be the lowest by the other methods. These calculations missed their check against measurements. ωB97M-V's barriers are 13 kJ/mol (17%) off on average for molecules in water, and order 49 of 53 clearly different pairs rightly, but its differences are about as far off as the measured ones are large. Against films' etch rates it's 27 kJ/mol (30%) off for Si, Ge and their compounds, and 44 (54%) too low for metals' oxides. It orders only 24 of 35 clear pairs of films rightly, and wrongly makes nitride faster than silica in dilute HF, and Ge slower than Si in H₂O₂."], "members": [{"member": "Si(SiH₃)₃–H", "note": "Associative.", "ωB97M-V": 93.2, "PBE0-D3(BJ)": 92.4, "r²SCAN-D4": 82.2, "LC-ωPBE-D3(BJ)": 98.9, "CCSD(T)": 108.0, "ωB97M-V in C-PCM": 96.6}, {"member": "Si(GeH₃)₃–H", "note": "Associative.", "ωB97M-V": 99.6, "PBE0-D3(BJ)": 100.2, "r²SCAN-D4": 86.5, "LC-ωPBE-D3(BJ)": 106.9, "ωB97M-V in C-PCM": 97.7}, {"member": "Ge(SiH₃)₃–H", "note": "Direct.", "ωB97M-V": 148.7, "PBE0-D3(BJ)": 148.3, "r²SCAN-D4": 133.4, "LC-ωPBE-D3(BJ)": 157.7, "ωB97M-V in C-PCM": 149.1}, {"member": "Ge(GeH₃)₃–H", "note": "Direct.", "ωB97M-V": 144.9, "PBE0-D3(BJ)": 143.4, "r²SCAN-D4": 129.0, "LC-ωPBE-D3(BJ)": 153.0, "ωB97M-V in C-PCM": 145.7}], "agreement": {"margin": 4.0, "all methods": {"on_each_member's_sign": {"agree": 4, "disagree": 0}, "on_each_pair's_order": {"agree": 4, "disagree": 0, "too_close_to_tell": 2}}, "PBE0-D3(BJ) against ωB97M-V": {"on_each_member's_sign": {"agree": 4, "disagree": 0}, "on_each_pair's_order": {"agree": 5, "disagree": 0, "too_close_to_tell": 1}, "mean_difference": -0.525, "mean_absolute_difference_as_percent_of_the_mean_size": 0.7, "mean_absolute_difference_in_changes_between_members_as_percent_of_their_mean_size": 3.2}, "r²SCAN-D4 against ωB97M-V": {"on_each_member's_sign": {"agree": 4, "disagree": 0}, "on_each_pair's_order": {"agree": 5, "disagree": 0, "too_close_to_tell": 1}, "mean_difference": -13.8, "mean_absolute_difference_as_percent_of_the_mean_size": 11.4, "mean_absolute_difference_in_changes_between_members_as_percent_of_their_mean_size": 8.0}, "LC-ωPBE-D3(BJ) against ωB97M-V": {"on_each_member's_sign": {"agree": 4, "disagree": 0}, "on_each_pair's_order": {"agree": 5, "disagree": 0, "too_close_to_tell": 1}, "mean_difference": 7.53, "mean_absolute_difference_as_percent_of_the_mean_size": 6.2, "mean_absolute_difference_in_changes_between_members_as_percent_of_their_mean_size": 5.1}, "ωB97M-V in C-PCM against ωB97M-V": {"on_each_member's_sign": {"agree": 4, "disagree": 0}, "on_each_pair's_order": {"agree": 4, "disagree": 0, "too_close_to_tell": 2}, "mean_difference": 0.675, "mean_absolute_difference_as_percent_of_the_mean_size": 1.3, "mean_absolute_difference_in_changes_between_members_as_percent_of_their_mean_size": 7.7}}}, {"quantity": "the path's highest free energy above the separate reactants at 25 °C, in kJ/mol", "methods_and_checks": ["Each cluster is a free molecule, whose name gives the bond that breaks after a dash, or as atoms 1 and 2 of its SMILES, and one step's rate isn't a film's etch rate. The functionals' values are def2-TZVPD single points by PySCF 2.15.1, in SMD water unless another continuum is named, on B3LYP-D4's structures, which a learned potential proposed, and with B3LYP-D4's vibrations. Any CCSD(T) is Psi4 1.11's DLPNO, with MP2's correction to the basis limit and ωB97M-V's solvation. The separate reactants are the cluster alone, and the etchant with its waters, each at 1 mol/L but for water, which is pure. Every method's barrier is along the path whose top is the lowest found by ωB97M-V, though it may start from a minimum beside that path, and every method's highest free energy is on that same path, which needn't be the lowest by the other methods. These calculations missed their check against measurements. ωB97M-V's barriers are 13 kJ/mol (17%) off on average for molecules in water, and order 49 of 53 clearly different pairs rightly, but its differences are about as far off as the measured ones are large. Against films' etch rates it's 27 kJ/mol (30%) off for Si, Ge and their compounds, and 44 (54%) too low for metals' oxides. It orders only 24 of 35 clear pairs of films rightly, and wrongly makes nitride faster than silica in dilute HF, and Ge slower than Si in H₂O₂."], "members": [{"member": "Si(SiH₃)₃–H", "ωB97M-V": 93.2, "PBE0-D3(BJ)": 92.4, "r²SCAN-D4": 82.2, "LC-ωPBE-D3(BJ)": 98.9, "CCSD(T)": 108.0, "ωB97M-V in C-PCM": 96.6}, {"member": "Si(GeH₃)₃–H", "ωB97M-V": 99.6, "PBE0-D3(BJ)": 100.2, "r²SCAN-D4": 86.5, "LC-ωPBE-D3(BJ)": 106.9, "ωB97M-V in C-PCM": 97.7}, {"member": "Ge(SiH₃)₃–H", "ωB97M-V": 148.7, "PBE0-D3(BJ)": 148.3, "r²SCAN-D4": 133.4, "LC-ωPBE-D3(BJ)": 157.7, "ωB97M-V in C-PCM": 149.1}, {"member": "Ge(GeH₃)₃–H", "ωB97M-V": 144.9, "PBE0-D3(BJ)": 143.4, "r²SCAN-D4": 129.0, "LC-ωPBE-D3(BJ)": 153.0, "ωB97M-V in C-PCM": 145.7}], "agreement": {"margin": 4.0, "all methods": {"on_each_member's_sign": {"agree": 4, "disagree": 0}, "on_each_pair's_order": {"agree": 4, "disagree": 0, "too_close_to_tell": 2}}, "PBE0-D3(BJ) against ωB97M-V": {"on_each_member's_sign": {"agree": 4, "disagree": 0}, "on_each_pair's_order": {"agree": 5, "disagree": 0, "too_close_to_tell": 1}, "mean_difference": -0.525, "mean_absolute_difference_as_percent_of_the_mean_size": 0.7, "mean_absolute_difference_in_changes_between_members_as_percent_of_their_mean_size": 3.2}, "r²SCAN-D4 against ωB97M-V": {"on_each_member's_sign": {"agree": 4, "disagree": 0}, "on_each_pair's_order": {"agree": 5, "disagree": 0, "too_close_to_tell": 1}, "mean_difference": -13.8, "mean_absolute_difference_as_percent_of_the_mean_size": 11.4, "mean_absolute_difference_in_changes_between_members_as_percent_of_their_mean_size": 8.0}, "LC-ωPBE-D3(BJ) against ωB97M-V": {"on_each_member's_sign": {"agree": 4, "disagree": 0}, "on_each_pair's_order": {"agree": 5, "disagree": 0, "too_close_to_tell": 1}, "mean_difference": 7.53, "mean_absolute_difference_as_percent_of_the_mean_size": 6.2, "mean_absolute_difference_in_changes_between_members_as_percent_of_their_mean_size": 5.1}, "ωB97M-V in C-PCM against ωB97M-V": {"on_each_member's_sign": {"agree": 4, "disagree": 0}, "on_each_pair's_order": {"agree": 4, "disagree": 0, "too_close_to_tell": 2}, "mean_difference": 0.675, "mean_absolute_difference_as_percent_of_the_mean_size": 1.3, "mean_absolute_difference_in_changes_between_members_as_percent_of_their_mean_size": 7.7}}}]}